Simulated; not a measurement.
{"material": "F-43m BeSe(110) on Pna2₁ BeSiN₂(010)", "family": "junctions of semiconductors and insulators", "design": {"substrate": "BeSiN2", "film": "BeSe", "fit": 1}, "method": "One abrupt interface between two stoichiometric slabs in vacuum, at 0 K, with the film strained to the substrate. Each crystal was relaxed beforehand in r²SCAN+rVV10 in VASP. The learned potential PET-MAD ranked its faces and endings, and with D3 chose the arrangement, and but for a ferromagnet set the film's thinning and inner displacements and each slab's far face, which DFT holds as they are. r²SCAN+rVV10 in our DFT code (PAW, 480 eV, dipole correction) relaxed up to 6 Å on each side of the interface, and the same atoms of each slab alone, for up to three pairs of endings. The values are those of the pair with the highest work of separation less what its two cuts cost in the potential. Band edges are those of the unstrained bulk crystals in HSE06, plus any spin–orbit shift from r²SCAN in VASP, lined up by the atoms' potentials in each slab's middle, and followed to the interface along any field there.", "check_against_measurements": {"summary": "The valence offsets were compared with published measurements on 103 pairs, whatever face was measured, and the conduction offsets on 40, many of them derived from measured gaps. They were 0.91 and 0.93 eV off (root mean square). Half of the valence offsets were within 0.38 eV, but 19 missed by over 1 eV, and the worst by 3.9 eV. Sorted afterwards, those with a face that is said to be made neutral by a partly filled plane, or with a warning of a field, did no better than predicting no change, and those with a gap of over 6 eV were about 1.2 eV off. The work and the dipole are unchecked. About a fifth of the library was added after this comparison: most of its magnets, ordered alloys and semimetals, every crystal of over 24 atoms, and those with Pr, Nd or a noble gas.", "properties": {"valence offset": {"bar": "missed, with a mean error in a change of 0.92 eV, against a bar of 0.35 and 1.76 for predicting no change", "least_change_taken_as_resolved": "0.95 eV"}, "conduction offset": {"bar": "missed, with a mean error in a change of 0.70 eV, against a bar of 0.35 and 1.42 for predicting no change", "least_change_taken_as_resolved": "0.95 eV"}}}, "known_limit": "Where a line on other endings gives only their values, their warnings weren't printed. Such an ending may have a field, charge in its bands, next to no gap or rearranged atoms, as about half of those in a test of junctions did. Our DFT code often warns that a k-mesh, which is shifted off Γ, lacks the crystal's symmetry. For 107 bulk crystals with that warning, the HSE06 gaps were within 0.1 eV of VASP's. Its effect on the slabs is untested.", "warnings": ["Nothing tests whether the two crystals would react, or whether this interface could be grown. Other faces, endings or oxygen contents can give very different values."], "substrate": {"formula": "BeSiN2", "space_group": "Pna2_1", "lattice_lengths_A": [4.969, 5.739, 4.672], "face": "(010)", "cells_in_the_ending": 1, "outer_planes_before_relaxing": "BeSiN₂, BeSiN₂ at 1.5 Å, BeSiN₂ at 2.9 Å", "hse06_gap_eV": 6.5, "spin_orbit_coupling_included": false, "bare_ionisation_energy_eV": 7.73, "bare_electron_affinity_eV": 1.23}, "film": {"formula": "BeSe", "space_group": "F-43m", "lattice_lengths_A": [5.156, 5.156, 5.156], "face": "(110)", "cells_in_the_ending": 1, "outer_planes_before_relaxing": "BeSe, BeSe at 1.8 Å", "hse06_gap_eV": 3.34, "spin_orbit_coupling_included": true, "bare_ionisation_energy_eV": 6.23, "bare_electron_affinity_eV": 2.89}, "fit": "4 cells of BeSe(110) on 3 of BeSiN₂(010), with [001] along [100], in 69.7 Å² and 224 atoms; the film is strained by −3.6% and −3.9% in the plane and +2.1% along its normal", "values": {"valence_offset_eV": 1.72, "conduction_offset_eV": -1.45, "work_of_separation_J_per_m2": 0.92, "shortest_distance_across_A": 1.67, "interface_dipole_eV": 0.21, "alignment": "straddling (type I), with the lower conduction edge in BeSe and the higher valence edge in BeSe"}, "standard_errors": {}, "definitions": {"valence_offset_eV": "The film's valence edge less the substrate's.", "conduction_offset_eV": "The film's conduction edge less the substrate's.", "work_of_separation_J_per_m2": "The energy to part the interface into two relaxed slabs, with the film still strained.", "shortest_distance_across_A": "The shortest distance between an atom of the substrate and one of the film.", "interface_dipole_eV": "How far joining raises the film's levels against the substrate's, from where a common vacuum level puts them."}, "search": ["the learned potential PET-MAD, with D3's dispersion, relaxed 32 placings of 2 pairs of endings, and has a work of separation of 0.97 J/m² for this one", "BeSiN₂ ends, before relaxing and in one cell of its face, in BeSiN₂, BeSiN₂ at 1.5 Å, BeSiN₂ at 2.9 Å", "BeSe ends, before relaxing and in one cell of its face, in BeSe, BeSe at 1.8 Å"], "other_endings": ["in the same DFT with BeSiN₂ ending in another arrangement of the same planes, which ranks 0.20 J/m² behind: valence offset +1.73 eV, conduction offset −1.43 eV, dipole +0.31 eV and work of separation 0.76 J/m²"], "bonding": "shortest distance across 1.67 Å (Be–N, the film's atom first); contacts within 1.17 times their covalent radii and 0.7 Å of both atoms' shortest: Be–N 4.3 per nm² at 1.67–1.75 Å, Se–Si 4.3 per nm² at 2.39–2.63 Å", "structure": {"cell_A": [[0.0, 4.969, 0.0], [-14.017, 0.0, 0.0], [0.0, 0.0, 48.0]], "symbols": "N Be Si N N Si Be N N Be Si N N Si Be N N Be Si N N Si Be N N Be Si N N Si Be N N Be Si N N Si Be N N Be Si N N Si Be N N Be Si N N Si Be N N Be Si N N Si Be N N Be Si N N Si Be N N Be Si N N Si Be N N Be Si N N Si Be N N Be Si N N Si Be N N Be Si N N Si Be N N Be Si N N Si Be N N Be Si N N Si Be N N Be Si N N Si Be N N Be Si N N Si Be N N Be Si N N Si Be N Be Se Be Se Be Se Be Se Be Se Be Se Be Se Be Se Be Se Be Se Be Se Be Se Be Se Be Se Be Se Be Se Be Se Be Se Be Se Be Se Be Se Be Se Be Se Be Se Be Se Be Se Be Se Be Se Be Se Be Se Be Se Be Se Be Se Be Se Be Se Be Se Be Se Be Se Be Se Be Se", "substrate_atoms": 144, "positions_from_the_learned_potential_A": [[-6.36, 2.1, 6.78], [-9.47, 1.94, 6.99], [-7.09, 0.67, 7.04], [-8.73, 0.46, 6.85], [-6.41, 4.57, 8.18], [-9.33, 4.54, 8.19], [-6.99, 2.93, 8.14], [-8.77, 2.9, 8.23], [-8.78, 0.41, 9.64], [-7.01, 0.41, 9.7], [-9.34, 2.06, 9.66], [-6.41, 2.09, 9.68], [-8.75, 2.88, 11.07], [-7.01, 2.91, 11.08], [-9.34, 4.56, 11.08], [-6.44, 4.55, 11.1], [-6.44, 2.06, 12.5], [-9.34, 2.07, 12.52], [-7.01, 0.42, 12.52], [-8.75, 0.39, 12.53], [-6.42, 4.58, 13.94], [-9.34, 4.55, 13.95], [-7.01, 2.89, 13.95], [-8.78, 2.91, 13.97], [-8.78, 0.42, 15.37], [-7.01, 0.41, 15.39], [-9.34, 2.06, 15.39], [-6.42, 2.09, 15.4], [-8.75, 2.88, 16.81], [-7.01, 2.91, 16.82], [-9.34, 4.56, 16.82], [-6.44, 4.55, 16.84], [-6.45, 2.06, 18.24], [-9.35, 2.09, 18.23], [-7.01, 0.43, 18.25], [-8.75, 0.41, 18.26], [-6.41, 4.59, 19.68], [-9.34, 4.56, 19.66], [-7.02, 2.91, 19.66], [-8.78, 2.92, 19.65], [-8.77, 0.47, 21.1], [-6.99, 0.46, 21.18], [-9.3, 2.11, 21.09], [-6.43, 2.1, 21.16], [-8.7, 3.07, 22.37], [-7.03, 3.05, 22.49], [-9.5, 4.47, 22.27], [-6.28, 4.57, 22.68], [-1.68, 2.1, 6.78], [-4.79, 1.94, 6.99], [-2.42, 0.67, 7.04], [-4.05, 0.46, 6.85], [-1.74, 4.57, 8.18], [-4.66, 4.54, 8.19], [-2.32, 2.93, 8.14], [-4.1, 2.9, 8.23], [-4.11, 0.41, 9.64], [-2.34, 0.41, 9.7], [-4.67, 2.06, 9.66], [-1.74, 2.09, 9.68], [-4.08, 2.88, 11.07], [-2.33, 2.91, 11.08], [-4.67, 4.56, 11.08], [-1.77, 4.55, 11.1], [-1.77, 2.06, 12.5], [-4.67, 2.07, 12.52], [-2.33, 0.42, 12.52], [-4.08, 0.39, 12.53], [-1.75, 4.58, 13.94], [-4.67, 4.55, 13.95], [-2.33, 2.89, 13.95], [-4.11, 2.91, 13.97], [-4.11, 0.42, 15.37], [-2.33, 0.41, 15.39], [-4.67, 2.06, 15.39], [-1.75, 2.09, 15.4], [-4.08, 2.88, 16.81], [-2.33, 2.91, 16.82], [-4.67, 4.56, 16.82], [-1.77, 4.55, 16.84], [-1.77, 2.05, 18.24], [-4.67, 2.08, 18.21], [-2.33, 0.42, 18.26], [-4.07, 0.4, 18.23], [-1.75, 4.55, 19.68], [-4.66, 4.55, 19.61], [-2.34, 2.88, 19.68], [-4.12, 2.9, 19.61], [-4.09, 0.46, 21.02], [-2.32, 0.36, 21.19], [-4.69, 2.08, 21.03], [-1.74, 2.0, 21.23], [-4.12, 3.03, 22.29], [-2.48, 2.86, 22.55], [-4.74, 4.44, 22.14], [-1.71, 4.37, 22.67], [-11.03, 2.1, 6.78], [-0.12, 1.94, 6.99], [-11.76, 0.67, 7.04], [-13.4, 0.46, 6.85], [-11.08, 4.57, 8.18], [-14.01, 4.54, 8.19], [-11.67, 2.93, 8.14], [-13.45, 2.9, 8.23], [-13.46, 0.41, 9.64], [-11.68, 0.41, 9.7], [-14.01, 2.06, 9.66], [-11.09, 2.09, 9.68], [-13.42, 2.88, 11.07], [-11.68, 2.91, 11.08], [-14.02, 4.56, 11.08], [-11.12, 4.55, 11.1], [-11.12, 2.06, 12.5], [-14.02, 2.07, 12.52], [-11.68, 0.42, 12.52], [-13.43, 0.39, 12.53], [-11.09, 4.58, 13.94], [-14.01, 4.55, 13.95], [-11.68, 2.89, 13.95], [-13.45, 2.91, 13.97], [-13.45, 0.42, 15.37], [-11.68, 0.41, 15.39], [-14.01, 2.06, 15.39], [-11.09, 2.09, 15.4], [-13.43, 2.88, 16.81], [-11.68, 2.91, 16.82], [-14.02, 4.56, 16.82], [-11.12, 4.55, 16.84], [-11.12, 2.06, 18.24], [-0.0, 2.07, 18.25], [-11.68, 0.42, 18.25], [-13.42, 0.39, 18.27], [-11.08, 4.58, 19.69], [-14.01, 4.54, 19.68], [-11.69, 2.89, 19.67], [-13.47, 2.89, 19.68], [-13.45, 0.43, 21.1], [-11.7, 0.43, 21.18], [-14.02, 2.07, 21.14], [-11.04, 2.08, 21.15], [-13.31, 3.02, 22.37], [-11.66, 3.0, 22.45], [-0.08, 4.44, 22.37], [-11.1, 4.57, 22.68], [-6.86, 3.13, 40.63], [-5.11, 4.15, 41.22], [-5.11, 0.26, 39.27], [-6.86, 1.55, 39.17], [-6.86, 2.76, 37.32], [-5.11, 4.05, 37.36], [-5.11, 0.27, 35.49], [-6.86, 1.55, 35.49], [-6.86, 2.75, 33.63], [-5.11, 4.04, 33.63], [-5.11, 0.27, 31.77], [-6.86, 1.55, 31.77], [-6.86, 2.75, 29.91], [-5.11, 4.04, 29.91], [-5.1, 0.28, 28.04], [-6.85, 1.59, 28.07], [-6.82, 2.97, 26.36], [-5.06, 4.13, 26.09], [-5.64, 0.15, 24.12], [-6.87, 1.82, 24.51], [-10.37, 3.13, 40.63], [-8.62, 4.15, 41.22], [-8.62, 0.26, 39.27], [-10.37, 1.55, 39.17], [-10.37, 2.76, 37.32], [-8.62, 4.05, 37.36], [-8.62, 0.27, 35.49], [-10.37, 1.55, 35.49], [-10.37, 2.75, 33.63], [-8.62, 4.04, 33.63], [-8.62, 0.27, 31.77], [-10.37, 1.55, 31.77], [-10.37, 2.75, 29.91], [-8.62, 4.04, 29.91], [-8.62, 0.34, 28.13], [-10.39, 1.55, 28.1], [-10.41, 2.84, 26.35], [-8.65, 4.17, 26.25], [-8.71, 0.82, 24.84], [-10.52, 1.81, 24.44], [-13.87, 3.13, 40.63], [-12.12, 4.15, 41.22], [-12.12, 0.26, 39.27], [-13.87, 1.55, 39.17], [-13.87, 2.76, 37.32], [-12.12, 4.05, 37.36], [-12.12, 0.27, 35.49], [-13.87, 1.55, 35.49], [-13.87, 2.75, 33.63], [-12.12, 4.04, 33.63], [-12.12, 0.27, 31.77], [-13.87, 1.55, 31.77], [-13.87, 2.75, 29.91], [-12.12, 4.04, 29.91], [-12.15, 0.24, 28.03], [-13.88, 1.51, 28.07], [-13.84, 2.56, 26.12], [-12.14, 4.0, 26.16], [-11.85, 0.15, 24.15], [-13.83, 1.13, 24.42], [-3.36, 3.13, 40.63], [-1.61, 4.15, 41.22], [-1.61, 0.26, 39.27], [-3.36, 1.55, 39.17], [-3.36, 2.76, 37.32], [-1.61, 4.05, 37.36], [-1.61, 0.27, 35.49], [-3.36, 1.55, 35.49], [-3.36, 2.75, 33.63], [-1.61, 4.04, 33.63], [-1.61, 0.27, 31.77], [-3.36, 1.55, 31.77], [-3.36, 2.75, 29.91], [-1.61, 4.04, 29.91], [-1.6, 0.19, 27.99], [-3.35, 1.52, 28.06], [-3.36, 2.66, 26.17], [-1.59, 3.85, 26.16], [-1.62, 0.0, 24.21], [-3.25, 1.4, 24.36]], "relaxed_positions_A": [[-6.36, 2.1, 6.78], [-9.47, 1.94, 6.99], [-7.09, 0.67, 7.04], [-8.73, 0.46, 6.85], [-6.41, 4.57, 8.18], [-9.33, 4.54, 8.19], [-6.99, 2.93, 8.14], [-8.77, 2.9, 8.23], [-8.78, 0.41, 9.64], [-7.01, 0.41, 9.7], [-9.34, 2.06, 9.66], [-6.41, 2.09, 9.68], [-8.75, 2.88, 11.07], [-7.01, 2.91, 11.08], [-9.34, 4.56, 11.08], [-6.44, 4.55, 11.1], [-6.44, 2.06, 12.5], [-9.34, 2.07, 12.52], [-7.01, 0.42, 12.52], [-8.75, 0.39, 12.53], [-6.42, 4.58, 13.94], [-9.34, 4.55, 13.95], [-7.01, 2.89, 13.95], [-8.78, 2.91, 13.97], [-8.78, 0.42, 15.37], [-7.01, 0.41, 15.39], [-9.34, 2.06, 15.39], [-6.42, 2.09, 15.4], [-8.75, 2.88, 16.81], [-7.01, 2.91, 16.82], [-9.34, 4.56, 16.82], [-6.44, 4.55, 16.84], [-6.44, 2.07, 18.24], [-9.35, 2.09, 18.24], [-7.0, 0.43, 18.26], [-8.75, 0.41, 18.27], [-6.42, 4.59, 19.69], [-9.33, 4.57, 19.68], [-7.02, 2.91, 19.68], [-8.78, 2.93, 19.66], [-8.76, 0.47, 21.12], [-6.99, 0.46, 21.21], [-9.3, 2.12, 21.12], [-6.43, 2.1, 21.18], [-8.7, 3.09, 22.39], [-7.02, 3.06, 22.52], [-9.49, 4.5, 22.33], [-6.26, 4.58, 22.7], [-1.68, 2.1, 6.78], [-4.79, 1.94, 6.99], [-2.42, 0.67, 7.04], [-4.05, 0.46, 6.85], [-1.74, 4.57, 8.18], [-4.66, 4.54, 8.19], [-2.32, 2.93, 8.14], [-4.1, 2.9, 8.23], [-4.11, 0.41, 9.64], [-2.34, 0.41, 9.7], [-4.67, 2.06, 9.66], [-1.74, 2.09, 9.68], [-4.08, 2.88, 11.07], [-2.33, 2.91, 11.08], [-4.67, 4.56, 11.08], [-1.77, 4.55, 11.1], [-1.77, 2.06, 12.5], [-4.67, 2.07, 12.52], [-2.33, 0.42, 12.52], [-4.08, 0.39, 12.53], [-1.75, 4.58, 13.94], [-4.67, 4.55, 13.95], [-2.33, 2.89, 13.95], [-4.11, 2.91, 13.97], [-4.11, 0.42, 15.37], [-2.33, 0.41, 15.39], [-4.67, 2.06, 15.39], [-1.75, 2.09, 15.4], [-4.08, 2.88, 16.81], [-2.33, 2.91, 16.82], [-4.67, 4.56, 16.82], [-1.77, 4.55, 16.84], [-1.77, 2.05, 18.25], [-4.67, 2.07, 18.22], [-2.33, 0.41, 18.27], [-4.08, 0.4, 18.24], [-1.75, 4.55, 19.69], [-4.66, 4.55, 19.64], [-2.34, 2.87, 19.7], [-4.12, 2.9, 19.62], [-4.09, 0.46, 21.03], [-2.31, 0.35, 21.21], [-4.69, 2.09, 21.06], [-1.74, 2.0, 21.23], [-4.12, 3.02, 22.31], [-2.47, 2.86, 22.57], [-4.71, 4.47, 22.2], [-1.71, 4.37, 22.69], [-11.03, 2.1, 6.78], [-0.12, 1.94, 6.99], [-11.76, 0.67, 7.04], [-13.4, 0.46, 6.85], [-11.08, 4.57, 8.18], [-14.01, 4.54, 8.19], [-11.67, 2.93, 8.14], [-13.45, 2.9, 8.23], [-13.46, 0.41, 9.64], [-11.68, 0.41, 9.7], [-14.01, 2.06, 9.66], [-11.09, 2.09, 9.68], [-13.42, 2.88, 11.07], [-11.68, 2.91, 11.08], [-14.02, 4.56, 11.08], [-11.12, 4.55, 11.1], [-11.12, 2.06, 12.5], [-14.02, 2.07, 12.52], [-11.68, 0.42, 12.52], [-13.43, 0.39, 12.53], [-11.09, 4.58, 13.94], [-14.01, 4.55, 13.95], [-11.68, 2.89, 13.95], [-13.45, 2.91, 13.97], [-13.45, 0.42, 15.37], [-11.68, 0.41, 15.39], [-14.01, 2.06, 15.39], [-11.09, 2.09, 15.4], [-13.43, 2.88, 16.81], [-11.68, 2.91, 16.82], [-14.02, 4.56, 16.82], [-11.12, 4.55, 16.84], [-11.12, 2.06, 18.24], [-0.0, 2.07, 18.26], [-11.68, 0.42, 18.27], [-13.43, 0.39, 18.27], [-11.09, 4.58, 19.7], [-14.01, 4.54, 19.69], [-11.69, 2.9, 19.69], [-13.47, 2.89, 19.69], [-13.45, 0.43, 21.11], [-11.7, 0.43, 21.2], [-14.01, 2.07, 21.16], [-11.04, 2.08, 21.16], [-13.32, 3.02, 22.38], [-11.67, 3.01, 22.46], [-0.08, 4.45, 22.41], [-11.11, 4.58, 22.69], [-6.88, 3.11, 40.7], [-5.13, 4.13, 41.29], [-5.13, 0.24, 39.34], [-6.88, 1.53, 39.24], [-6.88, 2.75, 37.39], [-5.13, 4.03, 37.42], [-5.13, 0.25, 35.56], [-6.88, 1.53, 35.56], [-6.88, 2.74, 33.7], [-5.13, 4.02, 33.7], [-5.13, 0.25, 31.84], [-6.88, 1.53, 31.84], [-6.88, 2.74, 29.98], [-5.13, 4.02, 29.98], [-5.11, 0.27, 28.1], [-6.87, 1.58, 28.13], [-6.85, 2.95, 26.41], [-5.08, 4.11, 26.16], [-5.63, 0.16, 24.16], [-6.89, 1.81, 24.56], [-10.39, 3.11, 40.7], [-8.64, 4.13, 41.29], [-8.64, 0.24, 39.34], [-10.39, 1.53, 39.24], [-10.39, 2.75, 37.39], [-8.64, 4.03, 37.42], [-8.64, 0.25, 35.56], [-10.39, 1.53, 35.56], [-10.39, 2.74, 33.7], [-8.64, 4.02, 33.7], [-8.64, 0.25, 31.84], [-10.39, 1.53, 31.84], [-10.39, 2.74, 29.98], [-8.64, 4.02, 29.98], [-8.64, 0.33, 28.2], [-10.41, 1.54, 28.15], [-10.44, 2.83, 26.39], [-8.67, 4.15, 26.32], [-8.71, 0.8, 24.9], [-10.51, 1.79, 24.48], [-13.89, 3.11, 40.7], [-12.14, 4.13, 41.29], [-12.14, 0.24, 39.34], [-13.89, 1.53, 39.24], [-13.89, 2.75, 37.39], [-12.14, 4.03, 37.42], [-12.14, 0.25, 35.56], [-13.89, 1.53, 35.56], [-13.89, 2.74, 33.7], [-12.14, 4.02, 33.7], [-12.14, 0.25, 31.84], [-13.89, 1.53, 31.84], [-13.89, 2.74, 29.98], [-12.14, 4.02, 29.98], [-12.17, 0.22, 28.09], [-13.9, 1.49, 28.14], [-13.86, 2.55, 26.18], [-12.17, 3.99, 26.22], [-11.87, 0.16, 24.17], [-13.85, 1.16, 24.47], [-3.38, 3.11, 40.7], [-1.63, 4.13, 41.29], [-1.63, 0.24, 39.34], [-3.38, 1.53, 39.24], [-3.38, 2.75, 37.39], [-1.63, 4.03, 37.42], [-1.63, 0.25, 35.56], [-3.38, 1.53, 35.56], [-3.38, 2.74, 33.7], [-1.63, 4.02, 33.7], [-1.63, 0.25, 31.84], [-3.38, 1.53, 31.84], [-3.38, 2.74, 29.98], [-1.63, 4.02, 29.98], [-1.62, 0.17, 28.05], [-3.37, 1.51, 28.12], [-3.38, 2.64, 26.22], [-1.62, 3.84, 26.21], [-1.63, -0.0, 24.25], [-3.29, 1.37, 24.4]], "largest_force_eV_per_A": 0.042}, "run_times": ["structure search with the learned potential PET-MAD and D3 (224 atoms): 576 s on 16 vCPUs (AMD EPYC).", "r²SCAN+rVV10 potentials and edges of a bulk crystal in our DFT code, 2 runs (2 to 16 atoms): 5 to 6 s each on 16 vCPUs (AMD EPYC, Intel Xeon).", "HSE06 band edges of a bulk crystal in our DFT code, 2 runs (2 to 16 atoms): 7 to 9 s each on 16 vCPUs (AMD EPYC).", "r²SCAN+rVV10 relaxation of a slab in our DFT code, 5 runs (80 to 224 atoms): 72 to 581 s each on 16 vCPUs (AMD EPYC, Intel Xeon).", "r²SCAN+rVV10 single point of a slab in our DFT code, 5 runs (80 to 224 atoms): 30 to 275 s each on 16 vCPUs (AMD EPYC, Intel Xeon)."]}